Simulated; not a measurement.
{"formula": "Ba2Si2O5(OH)2·H2O", "space_group": "Fdd2", "property": "effective masses", "method": {"name": "r²SCAN without spin–orbit coupling or phonons, as the bare bands' conductivity masses, averaged over each edge's carriers at 300 K", "program": "The DFT code and BoltzTraP2 26.3.1", "known_error": "We have no test on bands as narrow as its holes', whose masses depend strongly on the functional, and whose real carriers often hop as small polarons, while in our tests the electrons' masses of 12 semiconductors were 8% off HSE06's."}, "notes": ["A carrier's mass is the harmonic mean over directions.", "The distance to the next band is the least at one k-point, among the states within 0.1 eV of the edge.", "A density-of-states mass gives the effective density of states at 300 K, and can lie under the conductivity mass where a band isn't parabolic.", "Values are capped at 50 mₑ. A heavier mass is only rough, and the interpolation's noise can make it far too light.", "The remaining notes are on the crystal's structure and ground state.", "The gap in r²SCAN is typically 20 to 30% too narrow, by our tests."], "values": {"electron_mass_mₑ": 0.48, "electron_masses_by_direction_mₑ": {"along b": 0.47, "along c": 0.47, "along a": 0.48}, "electron_density_of_states_mass_mₑ": 0.47, "effective_density_of_conduction_states_at_300_K_per_cm3": 8.1e+18, "conduction_bottom_at": "Γ", "distance_to_the_next_conduction_band_eV": 1.12, "hole_mass_mₑ": 12, "hole_masses_by_direction_mₑ": {"along a": 6.1, "along c": 15, "along b": "over 50"}, "hole_density_of_states_mass_mₑ": 11, "effective_density_of_valence_states_at_300_K_per_cm3": 8.9e+20, "valence_top_at": "Γ", "distance_to_the_next_valence_band_eV": 0.0}, "structure": {"cell": {"a": 12.354, "b": 21.265, "c": 6.334}, "sites": [["Ba", "16b", 0.0745, 0.1764, 0], ["H", "16b", 0.0306, 0.3293, 0.9676], ["H", "16b", 0.0396, 0.0283, 0.087], ["Si", "16b", 0.0734, 0.0652, 0.4935], ["O", "8a", 0, 0, 0.5115], ["O", "8a", 0, 0, 0.9893], ["O", "16b", 0.0145, 0.1208, 0.622], ["O", "16b", 0.0601, 0.2968, 0.8634], ["O", "16b", 0.1026, 0.08, 0.2522]], "relaxed_in": "r²SCAN", "starting_structure": "a guess, made by putting other elements into another crystal's structure, and relaxing or resizing it with learned potentials"}, "ground_state": {"method": "r²SCAN", "program": "dft", "energy_above_hull_meV_per_atom": 2, "magnetic_order": "none"}, "notes_on_the_results": {"notes": ["Holes, whose edge lies at Γ: 6.07 mₑ along a, 14.9 along c and 53 along b, with a harmonic mean of 12.0. Their density-of-states mass, with all bands and valleys, is 10.8 mₑ. At the edge's own wavevector, the next band lies 0.03 eV lower. Among the states within 0.1 eV of the edge, that vertical distance falls to zero."]}, "run_times": {"this_property": ["r²SCAN single point with band energies, 5 runs (32 atoms, 24 k-points): from 19 s (bands at 37 k-points) to 62 s (bands at 320 k-points) on 16 vCPUs (Intel Xeon), summing to 3.2 min.", "BoltzTraP2, band interpolation and Boltzmann transport (32 atoms, 9 bands, 159 irreducible k-points): 4 s on 4 vCPUs (AMD EPYC).", "Together these used 52 vCPU-minutes."]}}